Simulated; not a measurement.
{"series": "Adsorption of NF3 on H-ended (100) faces", "what_changes": "the semiconductor", "about": "These values are gathered from the members' own records, and the series may have further members that aren't given here. A pair of members is compared in the methods that have both. The methods disagree on it if two put it in opposite orders, each by more than any stated margin, and it's otherwise too close to tell if one is within that margin. Signs are counted likewise. A percentage is null where the mean size is within the margin. Agreement between methods doesn't show that they're right.", "quantities": [{"quantity": "adsorption energy, in eV", "methods_and_checks": ["Plane-wave PAW DFT, with one adsorbate in a periodic slab's cell. A learned potential proposed the poses, r²SCAN+rVV10 relaxed the best, and the other functionals took its lowest structure, which they relaxed again on metals and left as it was elsewhere, so another form may be lower in them. Each value is for the lowest structure found in which the adsorbate stays whole, counted from the clean slab and the free adsorbate, and is negative for binding. A member that reacted in every start, or in effect in its lowest structure, is missing. Reactions weren't searched for and no barrier was calculated, so a member with no remark on a lower product may be only metastable too. Members can also differ in their cell, as each one's coverage shows, and unlike surfaces in their slab's thickness and in how fully they're ended."], "members": [{"member": "Si(100)-(2×1), with one H on each dimer atom", "note": "0.8 per nm²; no bond to the surface; the search also met a lower product of a reaction, at -7.10 eV in r²SCAN+rVV10; its class is unchecked against measurements", "r²SCAN+rVV10": -0.17, "rev-vdW-DF2": -0.13, "RPBE-D3": -0.06, "HSE06-D3": -0.11, "ωB97M-V": -0.17}, {"member": "Si₀.₅Ge₀.₅(100)-(2×1), with one H on each dimer atom", "note": "0.8 per nm²; no bond to the surface; the search also met a lower product of a reaction, at -2.90 eV in r²SCAN+rVV10; its class is unchecked against measurements", "r²SCAN+rVV10": -0.18, "rev-vdW-DF2": -0.14, "RPBE-D3": -0.08, "HSE06-D3": -0.12, "ωB97M-V": -0.19}, {"member": "Ge(100)-(2×1), with one H on each dimer atom", "note": "0.8 per nm²; no bond to the surface; the search also met a lower product of a reaction, at -2.13 eV in r²SCAN+rVV10; its class is unchecked against measurements", "r²SCAN+rVV10": -0.19, "rev-vdW-DF2": -0.13, "RPBE-D3": -0.08, "HSE06-D3": -0.12, "ωB97M-V": -0.19}], "agreement": {"margin": 0.05, "all methods": {"on_each_member's_sign": {"agree": 3, "disagree": 0}, "on_each_pair's_order": {"agree": 0, "disagree": 0, "too_close_to_tell": 3}}, "rev-vdW-DF2 against r²SCAN+rVV10": {"on_each_member's_sign": {"agree": 3, "disagree": 0}, "on_each_pair's_order": {"agree": 0, "disagree": 0, "too_close_to_tell": 3}, "mean_difference": 0.0467, "mean_absolute_difference_as_percent_of_the_mean_size": 25.9, "mean_absolute_difference_in_changes_between_members_as_percent_of_their_mean_size": null}, "RPBE-D3 against r²SCAN+rVV10": {"on_each_member's_sign": {"agree": 3, "disagree": 0}, "on_each_pair's_order": {"agree": 0, "disagree": 0, "too_close_to_tell": 3}, "mean_difference": 0.107, "mean_absolute_difference_as_percent_of_the_mean_size": 59.3, "mean_absolute_difference_in_changes_between_members_as_percent_of_their_mean_size": null}, "HSE06-D3 against r²SCAN+rVV10": {"on_each_member's_sign": {"agree": 3, "disagree": 0}, "on_each_pair's_order": {"agree": 0, "disagree": 0, "too_close_to_tell": 3}, "mean_difference": 0.0633, "mean_absolute_difference_as_percent_of_the_mean_size": 35.2, "mean_absolute_difference_in_changes_between_members_as_percent_of_their_mean_size": null}, "ωB97M-V against r²SCAN+rVV10": {"on_each_member's_sign": {"agree": 3, "disagree": 0}, "on_each_pair's_order": {"agree": 0, "disagree": 0, "too_close_to_tell": 3}, "mean_difference": -0.00333, "mean_absolute_difference_as_percent_of_the_mean_size": 1.9, "mean_absolute_difference_in_changes_between_members_as_percent_of_their_mean_size": null}}}]}